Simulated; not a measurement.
{"formula": "V12IrPt3", "space_group": "Pmmm", "property": "orbital make-up of the electronic states", "method": {"name": "r²SCAN, with Löwdin's projections of the states", "program": "our DFT code", "known_error": "In our tests on 61 crystals, our DFT code and VASP agreed within 0.05 eV on a centre and 1 point on a share nine times in ten, but another choice of orbitals often changes a share by 10 to 60% of itself, and typically moves a centre by 0.1 eV, or by 0.3 for an early metal's d and 0.7 for a metal's p."}, "notes": ["Our DFT code projects the states on free atoms' orbitals, made orthogonal by Löwdin's method, and our own script averages over energy, so counts and shares are approximate.", "A shell's centre is the mean energy of the middle 80% of its filled states, over all its element's atoms, and its marks are the means around their 10% and 90% points. Its count includes its share of the bonds, so a formally empty shell has one too.", "Energies are from the Fermi level, and states are counted down to −12 eV, or −17 for V 3d. A shell may have gaps between its marks, so its centre is a mean and needn't be a level. Weight in a distant band can pull a mark far out, and the centre too.", "Densities of states are of both spins, and are converged to about 5%, except beside narrow peaks and in dips. Those at the Fermi level are averaged over about 0.1 eV, so beside a steep edge they take in its tail.", "The rest of the states lies in shells that aren't named, such as most elements' outer s, or in no orbital, as between the atoms. Most metals' empty p shells aren't projected on, so their neighbours' counts and shares take in part of that weight.", "These states are calculated without spin–orbit coupling, which would split Ir 5d and Pt 5d.", "The remaining notes are on the crystal's structure and ground state.", "r²SCAN can give a metal moments that are too large, or that the real one lacks, and can choose the wrong order."], "values": {"filled_shells": {"V 3d": {"electrons_per_atom": 4.0, "centre_eV": -1.93, "lower_mark_eV": -5.0, "upper_mark_eV": -0.5}, "Ir 5d": {"electrons_per_atom": 7.8, "centre_eV": -4.08, "lower_mark_eV": -5.1, "upper_mark_eV": -2.2}, "Pt 5d": {"electrons_per_atom": 8.7, "centre_eV": -4.93, "lower_mark_eV": -5.6, "upper_mark_eV": -3.1}}, "states_at_the_fermi_level_per_eV_per_atom": 1.06, "mean_states_per_eV_per_atom_in_ranges_from_the_fermi_level": {"−1.5 to 0 eV": 1.01, "−0.3 to 0 eV": 0.72, "0 to 0.3 eV": 1.25, "0 to 1.5 eV": 1.14}, "shares_at_the_fermi_level_percent": {"V 3d": 82, "Pt 5d": 8, "Ir 5d": 2, "the rest": 8}, "states_at_the_fermi_level_per_eV_per_atom_of_its_element": {"V 3d": 1.16, "Ir 5d": 0.36, "Pt 5d": 0.45}}, "structure": {"cell": {"a": 4.782, "b": 4.779, "c": 9.563}, "sites": [["V", "2i", 0.252, 0, 0], ["V", "2j", 0.2493, 0, 0.5], ["V", "2r", 0, 0.5, 0.1238], ["V", "2r", 0, 0.5, 0.3739], ["V", "4v", 0.5, 0.2525, 0.2478], ["Ir", "1f", 0.5, 0.5, 0], ["Pt", "1h", 0.5, 0.5, 0.5], ["Pt", "2q", 0, 0, 0.249]], "relaxed_in": "r²SCAN", "starting_structure": "a guess, made by putting other elements into another crystal's structure, and relaxing or resizing it with learned potentials"}, "ground_state": {"method": "r²SCAN", "program": "our DFT code", "energy_above_hull_meV_per_atom": 3, "magnetic_order": "antiferromagnetic"}, "notes_on_the_results": {"notes": ["Within 1.5 eV of the Fermi level the density of states, per eV and atom and averaged over about 0.1 eV, is highest (1.79) at the lower end of that range. Within 1.5 eV of the Fermi level it is lowest (0.54) at −0.35 eV."]}, "run_times": {"this_property": ["Our DFT code, r²SCAN single point with density of states (16 atoms, 256 k-points, 1,372-point k-mesh for the density of states, spin-polarised): 5.0 min on 16 vCPUs (AMD EPYC)."]}}